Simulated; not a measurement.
{"material": "Aea2 Si₂CN₄(100) on Fm-3m SrF₂(110)", "family": "junctions of semiconductors and insulators", "design": {"substrate": "SrF2", "film": "Si2CN4", "fit": 1}, "method": "One abrupt interface between two stoichiometric slabs in vacuum, at 0 K, with the film strained to the substrate. Indices are on the axes of each space group's standard setting. Each crystal was relaxed beforehand in r²SCAN+rVV10 in VASP. The learned potential PET-MAD ranked its faces and endings, and with D3 chose the arrangement, and but for magnetic metals and some other magnets set the film's thinning and inner displacements and each slab's far face, which DFT holds as they are. r²SCAN+rVV10 in our DFT code (PAW, 480 eV, dipole correction) relaxed up to 6 Å on each side of the interface, and the same atoms of each slab alone, for up to three pairs of endings. The values are those of the pair with the highest work of separation less the cost of its two cuts, which is the potential's less what the bare slabs gain in DFT. Band edges are those of the unstrained bulk crystals in HSE06, plus any spin–orbit shift from r²SCAN in VASP, lined up by the atoms' potentials in each slab's middle, and followed to the interface along any field there.", "check_against_measurements": {"summary": "The valence offsets were compared with published measurements on 103 pairs, whatever face was measured, and the conduction offsets on 40, many of them derived from measured gaps. They were 0.91 and 0.93 eV off (root mean square). Half of the valence offsets were within 0.38 eV, but 19 missed by over 1 eV, and the worst by 3.9 eV. Sorted afterwards, those with a face that is said to be made neutral by a partly filled plane, or with a warning of a field, did no better than predicting no change, and those with a gap of over 6 eV were about 1.2 eV off. The work and the dipole are unchecked. About a fifth of the library was added after this comparison: most of its magnets, ordered alloys and semimetals, every crystal of over 24 atoms, and those with Pr, Nd or a noble gas.", "properties": {"valence offset": {"bar": "missed, with a mean error in a change of 0.92 eV, against a bar of 0.35 and 1.76 for predicting no change", "least_change_taken_as_resolved": "0.95 eV"}, "conduction offset": {"bar": "missed, with a mean error in a change of 0.70 eV, against a bar of 0.35 and 1.42 for predicting no change", "least_change_taken_as_resolved": "0.95 eV"}}}, "known_limit": "Our DFT code often warns that a k-mesh, which is shifted off Γ, lacks the crystal's symmetry. For 107 bulk crystals with that warning, the HSE06 gaps were within 0.1 eV of VASP's. Its effect on the slabs is untested.", "warnings": ["Nothing tests how far the two crystals would react in time, or whether this interface could be grown. Other faces, endings or oxygen contents can give very different values."], "caution": "Some of these results are doubtful; see the notes after them.", "substrate": {"formula": "SrF2", "space_group": "Fm-3m", "lattice_lengths_A": [5.774, 5.774, 5.774], "face": "(110)", "cells_in_the_ending": 1, "outer_planes_before_relaxing": "SrF₂, SrF₂ at 2.0 Å", "on_the_relaxed_bare_face": "each element's outermost atom lies at a depth of 0.0 Å for F and 0.1 Å for Sr", "hse06_gap_eV": 9.07, "r2scan_rvv10_gap_without_spin_orbit_coupling_eV": 7.5, "spin_orbit_coupling_included": true, "bare_ionisation_energy_eV": 8.58, "bare_electron_affinity_eV": -0.49}, "film": {"formula": "Si2CN4", "space_group": "Aea2", "lattice_lengths_A": [5.447, 13.937, 4.835], "face": "(100)", "cells_in_the_ending": 1, "outer_planes_before_relaxing": "SiN, CN₂ at 0.7 Å, SiN at 1.3 Å, SiN at 2.8 Å", "on_the_relaxed_bare_face": "each element's outermost atom lies at a depth of 0.0 Å for N, 0.1 Å for C and 0.4 Å for Si", "note": "The lattice lengths are the unstrained crystal's, and the bare levels the strained film's.", "hse06_gap_eV": 5.77, "r2scan_rvv10_gap_without_spin_orbit_coupling_eV": 4.9, "spin_orbit_coupling_included": false, "bare_ionisation_energy_eV": 7.65, "bare_electron_affinity_eV": 1.88}, "fit": "3 cells of Si₂CN₄(100) on 4 of SrF₂(110), with [01-1] along [1-1-2], in 94.3 Å² and 255 atoms; the film is strained by −2.5% and −4.3% in the plane and +3.2% along its normal", "values": {"valence_offset_eV": 3.17, "conduction_offset_eV": -0.14, "work_of_separation_J_per_m2": 0.91, "shortest_distance_across_A": 1.67, "interface_dipole_eV": 2.23, "alignment": "between types I and II, as the two conduction edges are nearly level"}, "standard_errors": {}, "definitions": {"valence_offset_eV": "The film's valence edge less the substrate's.", "conduction_offset_eV": "The film's conduction edge less the substrate's.", "work_of_separation_J_per_m2": "The energy to part the interface into two relaxed slabs, with the film still strained.", "shortest_distance_across_A": "The shortest distance between an atom of the substrate and one of the film.", "interface_dipole_eV": "How far joining raises the film's levels against the substrate's, from where a common vacuum level puts them."}, "search": ["the learned potential PET-MAD, with D3's dispersion, relaxed 32 placings, and has a work of separation of 0.97 J/m² for this one", "SrF₂ ends, before relaxing and in one cell of its face, in SrF₂, SrF₂ at 2.0 Å", "Si₂CN₄ ends, before relaxing and in one cell of its face, in SiN, CN₂ at 0.7 Å, SiN at 1.3 Å, SiN at 2.8 Å"], "other_endings": [], "bonding": "shortest distance across 1.67 Å (Si–F, the film's atom first); contacts within 1.17 times their covalent radii and 0.7 Å of both atoms' shortest: Si–F 2.1 per nm² at 1.67 Å, N–Sr 4.2 per nm² at 2.61–2.89 Å, Si–Sr 1.1 per nm² at 3.48 Å", "structure": {"cell_A": [[4.083, 5.774, 0.0], [-12.248, 5.774, 0.0], [0.0, 0.0, 50.4]], "symbols": "Sr F F Sr F F Sr F F Sr F F Sr F F Sr F F Sr F F Sr F F Sr F F Sr F F Sr F F Sr F F Sr F F Sr F F Sr F F Sr F F Sr F F Sr F F Sr F F Sr F F Sr F F Sr F F Sr F F Sr F F Sr F F Sr F F Sr F F Sr F F Sr F F Sr F F Sr F F Sr F F Sr F F Sr F F Sr F F Sr F F N Si N C N Si N N Si N C N Si N N Si N C N Si N N Si N C N Si N N Si N C N Si N N Si N C N Si N N Si N C N Si N N Si N C N Si N N Si N C N Si N N Si N C N Si N N Si N C N Si N N Si N C N Si N N Si N C N Si N N Si N C N Si N N Si N C N Si N N Si N C N Si N N Si N C N Si N N Si N C N Si N N Si N C N Si N N Si N C N Si N N Si N C N Si N", "substrate_atoms": 108, "positions_from_the_learned_potential_A": [[-8.17, 5.77, 7.03], [-6.12, 7.13, 6.9], [-6.12, 10.19, 6.9], [-6.13, 8.66, 8.86], [-8.16, 10.1, 8.94], [-8.16, 7.22, 8.94], [-8.17, 5.77, 10.98], [-6.12, 7.22, 10.95], [-6.12, 10.1, 10.94], [-6.12, 8.66, 13.0], [-8.17, 10.1, 13.0], [-8.17, 7.22, 13.0], [-8.17, 5.77, 15.04], [-6.12, 7.22, 15.04], [-6.12, 10.1, 15.04], [-6.12, 8.66, 17.08], [-8.17, 10.1, 17.08], [-8.17, 7.22, 17.08], [-8.16, 5.8, 19.15], [-6.13, 7.23, 19.13], [-6.07, 10.12, 19.15], [-6.07, 8.69, 21.21], [-8.09, 10.13, 21.18], [-8.24, 7.32, 21.12], [-8.27, 6.03, 23.17], [-6.05, 6.87, 22.75], [-6.07, 10.29, 23.07], [-4.08, 5.77, 7.03], [-2.04, 7.13, 6.9], [-6.12, 4.42, 6.9], [-2.04, 8.66, 8.86], [-8.16, 4.33, 8.94], [-4.08, 7.22, 8.94], [-4.08, 5.77, 10.98], [-2.04, 7.22, 10.95], [-6.12, 4.33, 10.94], [-2.04, 8.66, 13.0], [-8.17, 4.33, 13.0], [-4.08, 7.22, 13.0], [-4.08, 5.77, 15.04], [-2.04, 7.22, 15.04], [-6.12, 4.33, 15.04], [-6.12, 2.89, 17.08], [-8.17, 4.33, 17.08], [-4.08, 7.22, 17.08], [-4.12, 5.77, 19.08], [-2.0, 7.19, 19.11], [-6.13, 4.31, 19.12], [-2.03, 8.55, 21.11], [-7.97, 4.37, 21.3], [-4.01, 7.19, 21.07], [-3.97, 5.72, 23.1], [-2.05, 7.12, 23.08], [-6.12, 4.78, 24.32], [-8.17, 11.55, 7.03], [-10.21, 7.13, 6.9], [2.04, 4.42, 6.9], [2.04, 2.89, 8.86], [0.0, 4.33, 8.94], [0.0, 1.45, 8.94], [4.08, 5.77, 10.98], [-10.21, 7.22, 10.95], [2.04, 4.33, 10.94], [2.04, 2.89, 13.0], [-0.0, 4.33, 13.0], [-0.0, 1.44, 13.0], [-0.0, 0.0, 15.04], [-10.21, 7.22, 15.04], [2.04, 4.33, 15.04], [2.04, 2.89, 17.08], [-0.0, 4.33, 17.08], [0.0, 1.44, 17.08], [-12.23, 5.77, 19.15], [-10.25, 7.25, 19.17], [2.05, 4.35, 19.13], [2.02, 2.99, 21.22], [-0.1, 4.3, 21.11], [-0.14, 1.45, 21.33], [-12.16, 5.78, 23.27], [-10.28, 7.38, 23.25], [2.04, 4.88, 22.78], [-0.0, 5.77, 7.03], [-2.04, 1.35, 6.9], [-2.04, 4.42, 6.9], [-2.04, 2.89, 8.86], [-4.08, 4.33, 8.94], [0.0, 7.22, 8.94], [-0.0, 5.77, 10.98], [-2.04, 1.45, 10.95], [-2.04, 4.33, 10.94], [-2.04, 2.89, 13.0], [-4.08, 4.33, 13.0], [0.0, 7.22, 13.0], [0.0, 5.77, 15.04], [-2.04, 1.44, 15.04], [-2.04, 4.33, 15.04], [-2.04, 2.89, 17.08], [-4.08, 4.33, 17.08], [0.0, 7.22, 17.08], [0.01, 5.76, 19.1], [-2.04, 1.44, 19.11], [-2.09, 4.33, 19.12], [-2.09, 2.9, 21.09], [-4.18, 4.28, 21.18], [0.08, 7.15, 21.25], [-0.17, 5.6, 23.21], [-2.71, 1.39, 24.41], [-2.08, 4.17, 23.15], [-0.57, 5.78, 43.5], [0.13, 4.4, 43.13], [-0.51, 2.89, 43.43], [-1.66, 2.49, 43.42], [-2.75, 2.01, 43.45], [0.06, 7.03, 42.62], [1.6, 4.38, 42.3], [0.61, 6.62, 41.0], [1.83, 5.43, 40.93], [3.4, 6.08, 41.0], [-2.6, 4.89, 40.48], [-1.75, 5.58, 39.98], [-0.5, 6.69, 39.69], [1.63, 4.43, 39.55], [0.22, 6.35, 38.18], [0.91, 4.8, 38.05], [-0.37, 3.81, 37.68], [-1.16, 2.95, 37.44], [-1.91, 2.04, 37.2], [0.58, 7.4, 36.89], [2.06, 4.71, 36.78], [0.7, 6.63, 35.35], [1.93, 5.47, 35.24], [3.53, 5.89, 34.93], [-2.52, 4.87, 34.69], [-1.73, 5.73, 34.45], [-0.45, 6.72, 34.08], [1.57, 4.41, 33.94], [0.22, 6.35, 32.56], [0.91, 4.8, 32.43], [-0.37, 3.81, 32.06], [-1.16, 2.95, 31.82], [-1.91, 2.04, 31.58], [0.58, 7.4, 31.27], [2.06, 4.71, 31.16], [0.65, 6.59, 29.76], [1.93, 5.48, 29.63], [-0.59, 0.3, 29.4], [-2.4, 4.93, 28.82], [-1.47, 5.49, 28.29], [-0.31, 6.75, 28.34], [1.62, 4.45, 28.29], [0.74, 6.64, 26.96], [1.47, 5.13, 26.67], [0.36, 4.23, 25.68], [-0.57, 3.5, 25.97], [-1.46, 2.74, 26.2], [-3.03, 2.16, 25.85], [2.96, 5.18, 25.84], [-7.37, 3.86, 43.5], [-2.59, 8.25, 43.13], [-3.23, 6.74, 43.43], [-4.38, 6.34, 43.42], [-5.47, 5.86, 43.45], [-6.75, 5.11, 42.62], [-1.13, 8.23, 42.3], [-6.19, 4.69, 41.0], [-4.97, 3.51, 40.93], [-3.41, 4.16, 41.0], [-5.32, 8.74, 40.48], [-4.48, 9.43, 39.98], [-7.3, 4.77, 39.69], [-5.18, 2.51, 39.55], [-6.58, 4.42, 38.18], [-5.89, 2.88, 38.05], [-3.09, 7.66, 37.68], [-3.88, 6.8, 37.44], [-4.63, 5.89, 37.2], [-6.23, 5.48, 36.89], [-4.74, 2.79, 36.78], [-6.11, 4.71, 35.35], [-4.87, 3.55, 35.24], [-3.27, 3.97, 34.93], [-5.24, 8.72, 34.69], [-4.45, 9.58, 34.45], [-7.26, 4.8, 34.08], [-5.23, 2.49, 33.94], [-6.58, 4.42, 32.56], [-5.89, 2.88, 32.43], [-3.09, 7.66, 32.06], [-3.88, 6.8, 31.82], [-4.63, 5.89, 31.58], [-6.23, 5.48, 31.27], [-4.74, 2.79, 31.16], [-6.13, 4.67, 29.76], [-4.8, 3.59, 29.62], [-3.29, 4.32, 29.35], [-5.21, 8.72, 28.86], [-4.24, 9.28, 28.43], [-7.17, 4.75, 28.4], [-5.12, 2.51, 28.34], [-6.25, 4.58, 26.98], [-5.5, 3.06, 26.72], [-2.64, 7.72, 26.22], [-3.62, 7.1, 25.96], [-4.55, 6.41, 25.56], [-6.1, 5.7, 25.7], [-4.25, 3.21, 25.67], [-10.09, 7.71, 43.5], [-9.4, 6.32, 43.13], [-10.04, 4.82, 43.43], [-7.11, 10.19, 43.42], [-8.19, 9.71, 43.45], [-9.47, 8.95, 42.62], [-7.93, 6.3, 42.3], [-8.91, 8.54, 41.0], [-7.69, 7.35, 40.93], [-6.13, 8.01, 41.0], [0.12, 1.04, 40.48], [0.97, 1.73, 39.98], [-10.02, 8.61, 39.69], [-7.9, 6.36, 39.55], [-9.3, 8.27, 38.18], [-8.62, 6.73, 38.05], [-9.9, 5.73, 37.68], [-6.6, 10.65, 37.44], [-7.35, 9.74, 37.2], [-8.95, 9.33, 36.89], [-7.46, 6.64, 36.78], [-8.83, 8.56, 35.35], [-7.59, 7.4, 35.24], [-5.99, 7.82, 34.93], [0.2, 1.02, 34.69], [0.99, 1.88, 34.45], [-9.98, 8.65, 34.08], [-7.95, 6.34, 33.94], [-9.3, 8.27, 32.56], [-8.62, 6.73, 32.43], [-9.9, 5.73, 32.06], [-6.6, 10.65, 31.82], [-7.35, 9.74, 31.58], [-8.95, 9.33, 31.27], [-7.46, 6.64, 31.16], [-8.93, 8.49, 29.77], [-7.63, 7.38, 29.61], [-6.16, 8.1, 29.25], [0.2, 1.06, 28.91], [1.03, 1.75, 28.4], [-10.0, 8.66, 28.43], [-7.97, 6.26, 28.37], [-9.06, 8.35, 27.02], [-8.44, 6.77, 26.79], [-9.8, 5.81, 26.34], [-6.25, 10.57, 26.05], [-6.82, 9.52, 25.72], [-8.45, 9.62, 26.14], [-7.39, 6.7, 25.54]], "relaxed_positions_A": [[-8.17, 5.77, 7.03], [-6.12, 7.13, 6.9], [-6.12, 10.19, 6.9], [-6.13, 8.66, 8.86], [-8.16, 10.1, 8.94], [-8.16, 7.22, 8.94], [-8.17, 5.77, 10.98], [-6.12, 7.22, 10.95], [-6.12, 10.1, 10.94], [-6.12, 8.66, 13.0], [-8.17, 10.1, 13.0], [-8.17, 7.22, 13.0], [-8.17, 5.77, 15.04], [-6.12, 7.22, 15.04], [-6.12, 10.1, 15.04], [-6.12, 8.66, 17.08], [-8.17, 10.1, 17.08], [-8.17, 7.22, 17.08], [-8.16, 5.8, 19.16], [-6.12, 7.22, 19.12], [-6.07, 10.11, 19.14], [-6.06, 8.68, 21.21], [-8.09, 10.12, 21.17], [-8.24, 7.31, 21.12], [-8.27, 6.02, 23.19], [-6.05, 6.81, 22.69], [-6.08, 10.3, 23.05], [-4.08, 5.77, 7.03], [-2.04, 7.13, 6.9], [-6.12, 4.42, 6.9], [-2.04, 8.66, 8.86], [-8.16, 4.33, 8.94], [-4.08, 7.22, 8.94], [-4.08, 5.77, 10.98], [-2.04, 7.22, 10.95], [-6.12, 4.33, 10.94], [-2.04, 8.66, 13.0], [-8.17, 4.33, 13.0], [-4.08, 7.22, 13.0], [-4.08, 5.77, 15.04], [-2.04, 7.22, 15.04], [-6.12, 4.33, 15.04], [-6.12, 2.89, 17.08], [-8.17, 4.33, 17.08], [-4.08, 7.22, 17.08], [-4.12, 5.77, 19.1], [-2.0, 7.19, 19.1], [-6.13, 4.3, 19.11], [-2.03, 8.55, 21.12], [-7.98, 4.36, 21.29], [-4.0, 7.19, 21.06], [-3.97, 5.67, 23.11], [-2.06, 7.08, 23.05], [-6.13, 4.8, 24.32], [-8.17, 11.55, 7.03], [-10.21, 7.13, 6.9], [2.04, 4.42, 6.9], [2.04, 2.89, 8.86], [0.0, 4.33, 8.94], [0.0, 1.45, 8.94], [4.08, 5.77, 10.98], [-10.21, 7.22, 10.95], [2.04, 4.33, 10.94], [2.04, 2.89, 13.0], [0.0, 4.33, 13.0], [0.0, 1.44, 13.0], [0.0, 0.0, 15.04], [-10.21, 7.22, 15.04], [2.04, 4.33, 15.04], [2.04, 2.89, 17.08], [0.0, 4.33, 17.08], [0.0, 1.44, 17.08], [-12.23, 5.77, 19.16], [-10.25, 7.24, 19.16], [2.05, 4.35, 19.11], [2.03, 2.99, 21.2], [-0.1, 4.28, 21.09], [-0.12, 1.45, 21.3], [-12.15, 5.8, 23.28], [-10.28, 7.38, 23.21], [2.04, 4.92, 22.71], [-0.0, 5.77, 7.03], [-2.04, 1.35, 6.9], [-2.04, 4.42, 6.9], [-2.04, 2.89, 8.86], [-4.08, 4.33, 8.94], [0.0, 7.22, 8.94], [-0.0, 5.77, 10.98], [-2.04, 1.45, 10.95], [-2.04, 4.33, 10.94], [-2.04, 2.89, 13.0], [-4.08, 4.33, 13.0], [0.0, 7.22, 13.0], [0.0, 5.77, 15.04], [-2.04, 1.44, 15.04], [-2.04, 4.33, 15.04], [-2.04, 2.89, 17.08], [-4.08, 4.33, 17.08], [0.0, 7.22, 17.08], [0.01, 5.75, 19.11], [-2.04, 1.43, 19.1], [-2.08, 4.33, 19.12], [-2.09, 2.87, 21.09], [-4.17, 4.26, 21.15], [0.07, 7.14, 21.23], [-0.17, 5.59, 23.2], [-2.74, 1.4, 24.37], [-2.06, 4.15, 23.13], [-0.59, 5.79, 43.48], [0.1, 4.4, 43.1], [-0.54, 2.9, 43.41], [-1.69, 2.5, 43.4], [-2.78, 2.02, 43.43], [0.03, 7.04, 42.59], [1.57, 4.39, 42.27], [0.59, 6.62, 40.97], [1.81, 5.44, 40.91], [3.37, 6.09, 40.98], [-2.63, 4.9, 40.46], [-1.78, 5.59, 39.96], [-0.52, 6.7, 39.67], [1.6, 4.44, 39.52], [0.2, 6.36, 38.16], [0.88, 4.81, 38.02], [-0.4, 3.82, 37.65], [-1.18, 2.96, 37.42], [-1.93, 2.05, 37.17], [0.55, 7.41, 36.86], [2.04, 4.72, 36.75], [0.67, 6.64, 35.33], [1.91, 5.48, 35.21], [3.51, 5.9, 34.91], [-2.55, 4.88, 34.66], [-1.76, 5.73, 34.42], [-0.48, 6.73, 34.05], [1.55, 4.42, 33.92], [0.2, 6.36, 32.54], [0.88, 4.81, 32.4], [-0.4, 3.82, 32.03], [-1.18, 2.96, 31.8], [-1.93, 2.05, 31.55], [0.55, 7.41, 31.24], [2.04, 4.72, 31.13], [0.63, 6.6, 29.73], [1.9, 5.49, 29.61], [-0.61, 0.31, 29.36], [-2.41, 4.94, 28.79], [-1.49, 5.5, 28.24], [-0.33, 6.76, 28.31], [1.59, 4.45, 28.26], [0.72, 6.65, 26.93], [1.46, 5.14, 26.65], [0.37, 4.23, 25.64], [-0.56, 3.48, 25.91], [-1.43, 2.7, 26.13], [-3.03, 2.17, 25.82], [2.94, 5.2, 25.82], [-7.4, 3.86, 43.48], [-2.62, 8.25, 43.1], [-3.26, 6.75, 43.41], [-4.41, 6.35, 43.4], [-5.5, 5.86, 43.43], [-6.78, 5.11, 42.59], [-1.15, 8.24, 42.27], [-6.22, 4.7, 40.97], [-5.0, 3.51, 40.91], [-3.44, 4.17, 40.98], [-5.35, 8.75, 40.46], [-4.5, 9.43, 39.96], [-7.33, 4.77, 39.67], [-5.2, 2.51, 39.52], [-6.61, 4.43, 38.16], [-5.92, 2.89, 38.02], [-3.12, 7.67, 37.65], [-3.91, 6.81, 37.42], [-4.66, 5.9, 37.17], [-6.25, 5.49, 36.86], [-4.77, 2.8, 36.75], [-6.13, 4.72, 35.33], [-4.9, 3.56, 35.21], [-3.3, 3.98, 34.91], [-5.27, 8.73, 34.66], [-4.48, 9.58, 34.42], [-7.28, 4.81, 34.05], [-5.26, 2.5, 33.92], [-6.61, 4.43, 32.54], [-5.92, 2.89, 32.4], [-3.12, 7.67, 32.03], [-3.91, 6.81, 31.8], [-4.66, 5.9, 31.55], [-6.25, 5.49, 31.24], [-4.77, 2.8, 31.13], [-6.16, 4.68, 29.73], [-4.82, 3.61, 29.6], [-3.31, 4.34, 29.32], [-5.23, 8.71, 28.81], [-4.25, 9.26, 28.38], [-7.2, 4.75, 28.37], [-5.13, 2.53, 28.3], [-6.26, 4.61, 26.95], [-5.48, 3.1, 26.68], [-2.59, 7.73, 26.14], [-3.58, 7.11, 25.91], [-4.52, 6.43, 25.54], [-6.08, 5.75, 25.69], [-4.22, 3.26, 25.64], [-10.12, 7.71, 43.48], [-9.42, 6.33, 43.1], [-10.06, 4.83, 43.41], [-7.13, 10.2, 43.4], [-8.22, 9.71, 43.43], [-9.5, 8.96, 42.59], [-7.96, 6.31, 42.27], [-8.94, 8.55, 40.97], [-7.72, 7.36, 40.91], [-6.16, 8.02, 40.98], [0.1, 1.05, 40.46], [0.94, 1.74, 39.96], [-10.05, 8.62, 39.67], [-7.93, 6.36, 39.52], [-9.33, 8.28, 38.16], [-8.64, 6.74, 38.02], [-9.92, 5.74, 37.65], [-6.63, 10.66, 37.42], [-7.38, 9.75, 37.17], [-8.97, 9.34, 36.86], [-7.49, 6.64, 36.75], [-8.85, 8.56, 35.33], [-7.62, 7.41, 35.21], [-6.02, 7.82, 34.91], [0.18, 1.03, 34.66], [0.96, 1.89, 34.42], [-10.0, 8.66, 34.05], [-7.98, 6.35, 33.92], [-9.33, 8.28, 32.54], [-8.64, 6.74, 32.4], [-9.92, 5.74, 32.03], [-6.63, 10.66, 31.8], [-7.38, 9.75, 31.55], [-8.97, 9.34, 31.24], [-7.49, 6.64, 31.13], [-8.96, 8.49, 29.74], [-7.66, 7.38, 29.58], [-6.19, 8.1, 29.2], [0.19, 1.04, 28.86], [1.04, 1.71, 28.33], [-10.02, 8.66, 28.41], [-8.02, 6.26, 28.33], [-9.05, 8.38, 27.01], [-8.43, 6.8, 26.74], [-9.76, 5.89, 26.13], [-6.23, 10.63, 25.96], [-6.83, 9.58, 25.73], [-8.45, 9.66, 26.16], [-7.33, 6.78, 25.52]], "largest_force_eV_per_A": 0.058}, "notes_on_the_results": {"warnings": ["The joined cell has rearranged, moving an atom of F in SrF₂ by 1.4 Å, and another search could end elsewhere.", "The crystals have begun to react or mix, and the values include that. These atoms have lost at least half of their shortest bonds to their own crystal, and are bonded to the other: 1 F of SrF₂ (from Sr to Si).", "In the joined cell, through much of the slab of Si₂CN₄, some distances between neighbours have changed by about 0.3 Å beyond any strain, so it may no longer have the structure that is named."]}, "run_times": ["structure search with the learned potential PET-MAD and D3 (255 atoms): 1,956 s on 16 vCPUs (AMD EPYC).", "r²SCAN+rVV10 potentials and edges of a bulk crystal in our DFT code, 2 runs (3 to 14 atoms): 5 to 8 s each on 16 vCPUs (AMD EPYC, Intel Xeon).", "HSE06 band edges of a bulk crystal in our DFT code, 2 runs (3 to 14 atoms): 9 to 16 s each on 16 vCPUs (AMD EPYC, Intel Xeon).", "r²SCAN+rVV10 relaxation of a slab in our DFT code, 3 runs (108 to 255 atoms): 35 to 1,019 s each on 16 vCPUs (AMD EPYC).", "r²SCAN+rVV10 single point of a slab in our DFT code, 3 runs (108 to 255 atoms): 40 to 205 s each on 16 vCPUs (AMD EPYC)."]}